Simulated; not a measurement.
{"formula": "Ra2HIO6", "space_group": "Cm", "property": "band gap", "method": {"name": "HSE06, without phonons or spin–orbit coupling, but for the values that name the coupling", "program": "dft", "known_error": "In our tests on crystals other than halides to which it gave 4 to 6 eV, HSE06 missed 14 measured band gaps by 0.4 eV on average, nearly always too narrow, and 28 edges of absorption by as much, either way."}, "notes": ["The change that spin–orbit coupling makes to the gap is from HSE06 made self-consistent with it.", "The remaining notes are on the crystal's structure and ground state.", "Nearly all the compounds of Ra from which the hull is built are copies of like elements' compounds, so a missing competing phase is likelier than usual."], "structure": {"cell": {"a": 8.182, "b": 8.986, "c": 5.754, "beta": 131.52}, "sites": [["Ra", "4b", 0, 0.2371, 0], ["H", "2a", 0.2299, 0, 0.6191], ["I", "2a", 0.4989, 0, 0.4927], ["O", "2a", 0.2125, 0, 0.4351], ["O", "2a", 0.2885, 0, 0.0565], ["O", "2a", 0.6596, 0, 0.9172], ["O", "2a", 0.7366, 0, 0.5243], ["O", "4b", 0.4806, 0.2079, 0.4866]], "relaxed_in": "r²SCAN", "starting_structure": "a guess, made by putting other elements into another crystal's structure, with its cell estimated from like compounds, by learned potentials and a fit to DFT's volumes"}, "values": {"band_gap_eV": 4.1, "gap_type": "direct", "valence_top_at": "Γ", "conduction_bottom_at": "Γ", "least_direct_gap_eV": 4.1, "band_gap_with_spin_orbit_eV": 4.11, "least_direct_gap_with_spin_orbit_eV": 4.11}, "ground_state": {"method": "r²SCAN", "program": "dft", "energy_above_hull_meV_per_atom": 0, "band_gap_eV": 2.93, "band_gap_with_spin_orbit_eV": 2.94, "magnetic_order": "none"}, "run_times": {"this_property": ["HSE06 single point with band energies (10 atoms, 60 k-points, bands at 4 k-points): 47 s on 16 vCPUs (Intel Xeon).", "HSE06 single point (10 atoms, 3×3×3 k-mesh): 10 s on 16 vCPUs (Intel Xeon).", "HSE06+SOC single point (10 atoms, 3×3×3 k-mesh): 4.5 min on 16 vCPUs (Intel Xeon).", "Together these used 87 vCPU-minutes."]}}